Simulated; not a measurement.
{"formula": "Rb4KAt5", "space_group": "Immm", "property": "relaxed structure and formation energy", "method": {"name": "r²SCAN+rVV10", "program": "our DFT code", "known_error": "On compounds with a large volume per atom in our tests, it missed measured formation enthalpies by 0.06 eV per atom and volumes by 1.7% on average."}, "notes": ["A learned potential took the relaxation's first steps, and DFT finished it. No distortion of lower symmetry was looked for, except any that an order of spins or orbitals brings, so the crystal may be unstable against one.", "The values with spin–orbit coupling rest on a further run, with no atom moved. All the others leave it out. In our tests on six compounds, our DFT code and VASP differed by 0.01 eV per atom on average in the coupling's effect on the formation energy.", "The hull is built from a list of measured and predicted phases of these elements, in the same method. Most of those were relaxed by a learned potential and then loosely by DFT, which in a few left the potential's cell as it was.", "A label such as Rb1 counts that element's sites, in the structure's order.", "The formation energy is relative to bcc Rb, bcc K and solid At₂ (a calculated form, as the solid has never been made).", "Our list of phases has no other structure of this formula, so none was compared.", "Nearly all the compounds of At from which the hull is built are copies of like elements' compounds, so a missing competing phase is likelier than usual.", "Spin–orbit coupling, left out unless a result names it, is strong in At. In our r²SCAN tests it raised four astatides' formation energies by 0.2 eV per At atom, lowered KAtF₄'s by as much, and narrowed the astatides' gaps by up to 0.9 eV.", "Astatine has no stable isotope, so this crystal is radioactive.", "The gap in r²SCAN+rVV10 is typically 20 to 30% too narrow, by our tests.", "With spin–orbit coupling a gap in r²SCAN+rVV10 is usually too narrow, so it needn't be nearer the real one than the gap without."], "structure": {"cell": {"a": 5.235, "b": 7.421, "c": 26.231}, "sites": [["Rb", "4i", 0, 0, 0.1974], ["Rb", "4i", 0, 0, 0.4001], ["K", "2a", 0, 0, 0], ["At", "2d", 0.5, 0, 0.5], ["At", "4j", 0.5, 0, 0.0954], ["At", "4j", 0.5, 0, 0.2988]], "relaxed_in": "r²SCAN+rVV10", "before_relaxation": {"source": "a guess, made by putting other elements into another crystal's structure, with its cell estimated from like compounds, by learned potentials and a fit to DFT's volumes", "space_group": "Immm", "cell": {"a": 5.319, "b": 7.545, "c": 26.668}, "sites": [["Rb", "4i", 0, 0, 0.1937], ["Rb", "4i", 0, 0, 0.3983], ["K", "2a", 0, 0, 0], ["At", "2d", 0.5, 0, 0.5], ["At", "4j", 0.5, 0, 0.0917], ["At", "4j", 0.5, 0, 0.2946]]}}, "values": {"formation_energy_eV_per_atom": -1.508, "energy_above_hull_meV_per_atom": 2, "band_gap_eV": 3.53, "gap_is_direct": true, "least_direct_gap_eV": 3.53, "density_g_per_cm3": 4.66, "volume_Å3_per_atom": 50.95, "magnetic_order": "none", "formation_energy_with_spin_orbit_eV_per_atom": -1.394, "band_gap_with_spin_orbit_eV": 2.69, "least_direct_gap_with_spin_orbit_eV": 2.69, "dimensions_of_bonding": 3, "is_polar": false, "nearest_neighbours_Å": {"K–At": 3.62, "Rb–At": 3.7}, "neighbours": {"Rb1": "6 At (2 at 3.71, 2 at 3.73 and 2 at 3.74 Å) [RbAt₆ octahedron]", "Rb2": "6 At (2 at 3.70, 2 at 3.71 and 2 at 3.73 Å) [RbAt₆ octahedron]", "K": "6 At (4 at 3.62 and 2 at 3.71 Å) [KAt₆ octahedron]", "At1": "4 Rb at 3.70 Å and 2 K at 3.71 Å", "At2": "2 K at 3.62 Å and 4 Rb (2 at 3.71 and 2 at 3.74 Å)", "At3": "6 Rb (2 at 3.71 and 4 at 3.73 Å)"}, "lowest_mixture_of_other_formulas": [{"formula": "RbAt", "space_group": "Pm-3m", "share_of_atoms": 0.7, "formation_energy_eV_per_atom": -1.516, "structure_is_by_analogy": true}, {"formula": "RbK2At3", "space_group": "P-3m1", "share_of_atoms": 0.3, "formation_energy_eV_per_atom": -1.498, "structure_is_by_analogy": true}], "energy_above_that_mixture_meV_per_atom": 2}, "notes_on_the_results": {"notes": ["The relaxed crystal is itself among the listed phases, one built by analogy with a form of Rb₄KI₅.", "No moments survive from a start with parallel spins.", "The band gap is direct, at Γ."]}, "run_times": {"relaxation_and_ground_state": ["The learned potential PET-MAD, first guess at the structure, which DFT may not use (10 atoms): 9 s on 4 vCPUs (AMD EPYC).", "Our DFT code, r²SCAN+rVV10 single point, 2 runs (10 atoms, 15 k-points): 37 s and 1.7 min (spin-polarised) on 4 vCPUs (Intel Xeon).", "Our DFT code, r²SCAN+rVV10 relaxation (10 atoms, 15 k-points, 20 steps): 12 min on 4 vCPUs (Intel Xeon).", "Our DFT code, r²SCAN+rVV10 relaxation (10 atoms, 80 k-points, 2 steps): 43 s on 16 vCPUs (Intel Xeon).", "Our DFT code, r²SCAN+rVV10 single point with band energies (10 atoms, 25 k-points, bands at 36 k-points): 23 s on 16 vCPUs (Intel Xeon).", "Our DFT code, r²SCAN+rVV10 single point with band energies (10 atoms, 25 k-points, bands at 4 k-points): 50 s on 4 vCPUs (Intel Xeon).", "Our DFT code, r²SCAN+rVV10+SOC single point with band energies, 2 runs (10 atoms, 15 k-points): 40 s (bands at 7 k-points) and 6.4 min (with a search for the band edges over many further k-points) on 16 vCPUs (Intel Xeon).", "Together these used 3.2 vCPU-hours."]}}